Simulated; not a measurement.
{"series": "Ordered monolayers: R–C≡CH → RCC* + ½ H₂; bare Ir(111); 4.49 molecules per nm²", "what_changes": "the tail", "about": "These values are gathered from the members' own records, and the series may have further members that aren't given here. A pair of members is compared in the methods that have both. The methods disagree on it if two put it in opposite orders, each by more than any stated margin, and it's otherwise too close to tell if one is within that margin. Signs are counted likewise. A percentage is null where the mean size is within the margin. Agreement between methods doesn't show that they're right.", "quantities": [{"quantity": "the energy of the equation, per molecule, in eV", "methods_and_checks": ["Plane-wave PAW DFT in VASP 6.6.1, at 0 K with no vibrations. rev-vdW-DF2 relaxed the structures, and r²SCAN+rVV10, optB88-vdW and BEEF-vdW are single points on those. These calculations missed our marks against measured monolayers, as their changes of work function are off by 69 to 87%, mostly too negative, and their energies are unchecked. A second, harder search of 55 random layers found a packing over 0.1 eV lower for 3 of them, by up to 0.3 eV (16%). It moved their changes of work function, which depend strongly on the packing, by about 0.14 eV (12%) on average, and by up to 1.6 eV."], "members": [{"member": "R = butyl", "rev-vdW-DF2": -1.91, "r²SCAN+rVV10": -2.15, "optB88-vdW": -1.84, "BEEF-vdW": -1.36}, {"member": "R = phenyl", "rev-vdW-DF2": -1.97, "r²SCAN+rVV10": -2.26, "optB88-vdW": -1.92, "BEEF-vdW": -1.37}, {"member": "R = octyl", "rev-vdW-DF2": -2.25, "r²SCAN+rVV10": -2.5, "optB88-vdW": -2.33, "BEEF-vdW": -1.66}, {"member": "R = octadecyl", "rev-vdW-DF2": -3.08, "r²SCAN+rVV10": -3.34, "optB88-vdW": -3.5, "BEEF-vdW": -2.3}], "agreement": {"margin": 0.1, "all methods": {"on_each_member's_sign": {"agree": 4, "disagree": 0}, "on_each_pair's_order": {"agree": 5, "disagree": 0, "too_close_to_tell": 1}}, "r²SCAN+rVV10 against rev-vdW-DF2": {"on_each_member's_sign": {"agree": 4, "disagree": 0}, "on_each_pair's_order": {"agree": 5, "disagree": 0, "too_close_to_tell": 1}, "mean_difference": -0.26, "mean_absolute_difference_as_percent_of_the_mean_size": 11.3, "mean_absolute_difference_in_changes_between_members_as_percent_of_their_mean_size": 4.2}, "optB88-vdW against rev-vdW-DF2": {"on_each_member's_sign": {"agree": 4, "disagree": 0}, "on_each_pair's_order": {"agree": 5, "disagree": 0, "too_close_to_tell": 1}, "mean_difference": -0.095, "mean_absolute_difference_as_percent_of_the_mean_size": 6.7, "mean_absolute_difference_in_changes_between_members_as_percent_of_their_mean_size": 42.2}, "BEEF-vdW against rev-vdW-DF2": {"on_each_member's_sign": {"agree": 4, "disagree": 0}, "on_each_pair's_order": {"agree": 5, "disagree": 0, "too_close_to_tell": 1}, "mean_difference": 0.63, "mean_absolute_difference_as_percent_of_the_mean_size": 27.4, "mean_absolute_difference_in_changes_between_members_as_percent_of_their_mean_size": 18.5}}}, {"quantity": "the change of work function, in eV", "methods_and_checks": ["Plane-wave PAW DFT in VASP 6.6.1, at 0 K with no vibrations. rev-vdW-DF2 relaxed the structures, and r²SCAN+rVV10, optB88-vdW and BEEF-vdW are single points on those. These calculations missed our marks against measured monolayers, as their changes of work function are off by 69 to 87%, mostly too negative, and their energies are unchecked. A second, harder search of 55 random layers found a packing over 0.1 eV lower for 3 of them, by up to 0.3 eV (16%). It moved their changes of work function, which depend strongly on the packing, by about 0.14 eV (12%) on average, and by up to 1.6 eV."], "members": [{"member": "R = butyl", "rev-vdW-DF2": -1.9, "r²SCAN+rVV10": -1.89, "optB88-vdW": -1.86, "BEEF-vdW": -1.75}, {"member": "R = phenyl", "rev-vdW-DF2": -2.48, "r²SCAN+rVV10": -2.51, "optB88-vdW": -2.43, "BEEF-vdW": -2.32}, {"member": "R = octyl", "rev-vdW-DF2": -1.91, "r²SCAN+rVV10": -1.9, "optB88-vdW": -1.86, "BEEF-vdW": -1.76}, {"member": "R = octadecyl", "rev-vdW-DF2": -2.22, "r²SCAN+rVV10": -2.25, "optB88-vdW": -2.17, "BEEF-vdW": -2.07}], "agreement": {"margin": 0.3, "all methods": {"on_each_member's_sign": {"agree": 4, "disagree": 0}, "on_each_pair's_order": {"agree": 4, "disagree": 0, "too_close_to_tell": 2}}, "r²SCAN+rVV10 against rev-vdW-DF2": {"on_each_member's_sign": {"agree": 4, "disagree": 0}, "on_each_pair's_order": {"agree": 4, "disagree": 0, "too_close_to_tell": 2}, "mean_difference": -0.01, "mean_absolute_difference_as_percent_of_the_mean_size": 0.9, "mean_absolute_difference_in_changes_between_members_as_percent_of_their_mean_size": 7.8}, "optB88-vdW against rev-vdW-DF2": {"on_each_member's_sign": {"agree": 4, "disagree": 0}, "on_each_pair's_order": {"agree": 4, "disagree": 0, "too_close_to_tell": 2}, "mean_difference": 0.0475, "mean_absolute_difference_as_percent_of_the_mean_size": 2.2, "mean_absolute_difference_in_changes_between_members_as_percent_of_their_mean_size": 1.5}, "BEEF-vdW against rev-vdW-DF2": {"on_each_member's_sign": {"agree": 4, "disagree": 0}, "on_each_pair's_order": {"agree": 4, "disagree": 0, "too_close_to_tell": 2}, "mean_difference": 0.153, "mean_absolute_difference_as_percent_of_the_mean_size": 7.2, "mean_absolute_difference_in_changes_between_members_as_percent_of_their_mean_size": 1.5}}}]}